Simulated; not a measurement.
{"property": "how strain changes a point defect's energies", "host": "wurtzite AlN", "formula": "AlN", "defect": "B on a site of Al paired with Li on a site of Al", "symbol": "B_Al–Li_Al", "method": "Plane-wave PAW DFT, in a supercell of 300 sites with one k-point at Γ, Gaussian smearing of 0.01 eV and no symmetry, at 0 K and without vibrations, dispersion or spin–orbit coupling. Each charge starts from its own lowest site, structure and spin, which a search of many sites, rebonded shapes and random moves had found in r²SCAN and HSE06, without strain and with an older build. HSE06 relaxed the atoms to 0.005 eV/Å without strain, and to 0.01 at each strain of the series. DD-r²SCAN and r²SCAN each moved the atoms again, without strain. Each method has its own lattice and elastic constants, and its cutoff's middle is 510 eV in HSE06, 570 eV in DD-r²SCAN and 570 eV in r²SCAN. DD-r²SCAN is a dielectric-dependent global hybrid on r²SCAN, whose 23.6% of exact exchange is the inverse of r²SCAN's optical permittivity. G₀W₀ gives only the slope of the host's gap, on r²SCAN's orbitals and lattice and among 6×6×2 k-points, and warned that its gap or screening isn't converged. Each relaxed cell was searched for lower electronic states, with an open shell's net spin held. A strained one starts from the unstrained structure and magnetic order, so another form may come lower under strain. Dipoles come from the stress less the perfect supercell's, averaged over the defect's own symmetry. Charged formation energies have Kumagai and Oba's correction, with r²SCAN's static permittivity and its slope in the strain. Their dipoles take the band edge's own slope, in place of the program's estimated offset.", "known_error": "Against measurements, and as a share of their mean size, HSE06 missed the volumes of 12 dopants in Si, Ge, GaAs and diamond by 20% on average, the pressure shifts of 16 levels in Si, Ge, GaAs and InP by 19%, and the traceless dipoles of 6 defects in Si and diamond by 26%, with every clear sign right. Most of those levels' shifts are largely the band's own. No other host was checked, and so no oxide or nitride.", "definitions": "Strain and stress are positive in tension. The conventional cell's a lies along x and its b in the plane of x and y, and tensors are listed as xx, yy, zz, yz, xz and xy. The elastic dipole is minus the formation energy's slope in the strain, with the atoms' chemical potentials fixed. The relaxation volume is that energy's slope in the pressure, where 1 Å³ is 6.24 meV/GPa. It's the crystal's change of volume at a fixed number of sites. An atom's listed neighbours are only its nearest, and may leave out bonds that are over about a tenth longer. A charged defect's values depend on where its electrons go, and have the Fermi level tied to the valence band's top unless they name the conduction band. Where a strain splits either edge, dipoles and slopes take its mean, while the series takes the highest valence state and the lowest conduction one. Under biaxial strain the crystal is a film on the named plane with a free face, and under uniaxial stress a bar along the named direction with free sides, both by linear elasticity. Slopes are for the printed orientation under each equivalent plane or direction. The series takes at each sign the one that lowers the energy most, as if the defect could turn. Each charge is oriented and turned by itself, so the difference of two charges' printed slopes needn't be a level's. The values hold only for the printed form and its copies under the host's symmetry. Any form on an unlike site or along an unlike bond (basal instead of along c, or the reverse) wasn't strained, though it can lie close in energy and have slopes of the other sign.", "notes": ["By the search it can also take the charge +1 and +2, at which it wasn't strained."], "host_crystal": {"space_group": "P6_3mc", "a_b_c_Å": {"HSE06": [3.105, 3.105, 4.968], "DD-r²SCAN": [3.094, 3.094, 4.951], "r²SCAN": [3.107, 3.107, 4.979]}, "volume_per_atom_Å3": {"HSE06": 10.37, "DD-r²SCAN": 10.26, "r²SCAN": 10.41}, "bulk_modulus_GPa": {"HSE06": 212, "DD-r²SCAN": 220, "r²SCAN": 210}, "elastic_constants_in_HSE06_GPa": {"C11": 406, "C12": 140, "C13": 110, "C33": 381, "C44": 123, "C66": 133}, "band_gap_eV": {"HSE06": 5.62, "DD-r²SCAN": 6.79, "r²SCAN": 4.91}, "gap_under_pressure_meV_per_GPa": {"HSE06": 43.7, "DD-r²SCAN": 43.8, "r²SCAN": 42.1, "G₀W₀": 47.5}, "dipole_to_add_per_unit_charge_for_the_conduction_band_in_HSE06_eV": [12.2, 12.2, 4.4, 0.0, 0.0, 0.0]}, "states": [{"charge": 0, "net_spin_μB": 2, "structure_in_HSE06": {"point_group_within_0.04_Å": "1", "in_words": "One B has 4 N at 1.61 to 1.66 Å, and lies on a site of Al, which in the perfect crystal has 4 neighbours at a mean 1.89 Å. One Li has 2 N at 1.89 to 1.90 Å and 1 N at 2.26 Å, and lies 0.19 Å from a site of Al, which in the perfect crystal has 4 neighbours at a mean 1.89 Å. The host's other largest moves are N by 0.45 Å. The largest moments, in μB, are 0.68 on N and 0.63 on N.", "nearest_atoms_Å": ["Li 1.63 0.01 -0.10", "B -1.63 -0.01 0.10", "N -0.45 -0.92 -0.51", "N -1.58 -0.03 1.75", "N -1.58 1.54 -0.45", "N -2.96 -0.83 -0.46", "N 1.54 1.85 -0.52", "N 3.19 -1.00 -0.52", "N 1.55 -0.04 2.15"]}, "Bader_charges_and_volumes_in_HSE06": "B +2.19 e and 2.0 Å³; Li +0.87 e and 3.1 Å³; the perfect host's Al +2.48 e and 3.7 Å³; the perfect host's N -2.48 e and 17.0 Å³", "elastic_dipole_eV": {"HSE06": [-5.1, -7.7, -10.2, 0.5, 0.9, -1.0], "DD-r²SCAN": [-4.9, -7.7, -10.0, 0.5, 0.9, -1.1], "r²SCAN": [-5.2, -7.7, -10.9, 0.5, 1.0, -1.1]}, "relaxation_volume_Å3": {"HSE06": -5.9, "DD-r²SCAN": -5.6, "r²SCAN": -6.2}, "slopes_of_the_formation_energy": {"meV_per_%_of_biaxial_strain": {"(0 0 1)": {"HSE06": 69, "DD-r²SCAN": 70, "r²SCAN": 69}}, "meV_per_%_of_strain_under_uniaxial_stress": {"[1 0 0]": {"HSE06": 8, "DD-r²SCAN": 7, "r²SCAN": 9}, "[1 1 0]": {"HSE06": 44, "DD-r²SCAN": 46, "r²SCAN": 45}, "[0 1 0]": {"HSE06": 22, "DD-r²SCAN": 22, "r²SCAN": 20}}}}, {"charge": -1, "net_spin_μB": 1, "structure_in_HSE06": {"point_group_within_0.04_Å": "1", "in_words": "One Li has 3 N at 1.93 to 1.97 Å, and lies 0.20 Å from a site of Al, which in the perfect crystal has 4 neighbours at a mean 1.89 Å. One B has 4 N at 1.60 to 1.67 Å, and lies on a site of Al, which in the perfect crystal has 4 neighbours at a mean 1.89 Å. The host's other largest moves are N by 0.46 Å. The largest moments, in μB, are 0.68 on N.", "nearest_atoms_Å": ["B 1.67 -0.04 -0.01", "Li -1.67 0.04 0.01", "N 0.50 -0.94 -0.63", "N 1.62 -0.06 1.63", "N 1.62 1.52 -0.57", "N 3.00 -0.85 -0.58", "N -1.51 1.84 -0.67", "N -3.16 -1.02 -0.67", "N -1.50 -0.07 1.96"]}, "Bader_charges_and_volumes_in_HSE06": "Li +0.87 e and 3.0 Å³; B +2.19 e and 2.0 Å³", "elastic_dipole_eV": {"HSE06": [-2.2, -5.7, -14.5, -0.3, 0.0, 0.4], "DD-r²SCAN": [-2.0, -5.6, -14.6, -0.4, 0.0, 0.5], "r²SCAN": [-2.4, -5.6, -14.6, -0.4, 0.1, 0.5]}, "relaxation_volume_Å3": {"HSE06": -6.0, "DD-r²SCAN": -5.7, "r²SCAN": -6.1}, "relaxation_volume_with_the_Fermi_level_at_the_conduction_band_Å3": {"HSE06": -13.0, "DD-r²SCAN": -12.8, "r²SCAN": -12.8}, "slopes_of_the_formation_energy": {"meV_per_%_of_biaxial_strain": {"(0 0 1)": {"HSE06": -5, "DD-r²SCAN": -6, "r²SCAN": 0}}, "meV_per_%_of_strain_under_uniaxial_stress": {"[1 0 0]": {"HSE06": -24, "DD-r²SCAN": -25, "r²SCAN": -21}, "[1 1 0]": {"HSE06": 4, "DD-r²SCAN": 4, "r²SCAN": 5}, "[0 1 0]": {"HSE06": 14, "DD-r²SCAN": 15, "r²SCAN": 16}}}}, {"charge": -2, "net_spin_μB": 0, "structure_in_HSE06": {"point_group_within_0.1_Å": "1", "in_words": "One Li has 4 N at 2.00 to 2.12 Å, and lies on a site of Al, which in the perfect crystal has 4 neighbours at a mean 1.89 Å. One B has 4 N at 1.54 to 1.72 Å, and lies on a site of Al, which in the perfect crystal has 4 neighbours at a mean 1.89 Å. The host's other largest moves are N by 0.35 Å.", "nearest_atoms_Å": ["B 1.53 -0.03 0.00", "Li -1.53 0.03 0.00", "N 0.33 -0.83 -0.55", "N 1.55 0.01 1.68", "N 2.98 -0.79 -0.53", "N 1.55 1.60 -0.54", "N -1.58 1.93 -0.63", "N -1.57 0.02 2.04", "N -3.22 -0.94 -0.63"]}, "Bader_charges_and_volumes_in_HSE06": "Li +0.87 e and 2.9 Å³; B +2.18 e and 2.1 Å³", "elastic_dipole_eV": {"HSE06": [2.0, -1.9, -21.7, -0.4, -0.2, -0.5], "DD-r²SCAN": [2.3, -1.6, -22.0, -0.5, -0.2, -0.6], "r²SCAN": [2.1, -1.6, -21.7, -0.5, -0.3, -0.6]}, "relaxation_volume_Å3": {"HSE06": -6.2, "DD-r²SCAN": -5.9, "r²SCAN": -6.1}, "relaxation_volume_with_the_Fermi_level_at_the_conduction_band_Å3": {"HSE06": -20.1, "DD-r²SCAN": -19.9, "r²SCAN": -19.6}, "slopes_of_the_formation_energy": {"meV_per_%_of_biaxial_strain": {"(0 0 1)": {"HSE06": -126, "DD-r²SCAN": -132, "r²SCAN": -125}}, "meV_per_%_of_strain_under_uniaxial_stress": {"[1 0 0]": {"HSE06": -70, "DD-r²SCAN": -72, "r²SCAN": -69}, "[1 1 0]": {"HSE06": -27, "DD-r²SCAN": -28, "r²SCAN": -26}, "[0 1 0]": {"HSE06": -38, "DD-r²SCAN": -40, "r²SCAN": -39}}}}], "levels": [{"transition": "(0/-1)", "above_the_valence_band_eV": {"HSE06": 1.16, "DD-r²SCAN": 1.68, "r²SCAN": 0.75}, "growth_of_its_distance_from_the_valence_band_meV_per_GPa": {"HSE06": 0, "DD-r²SCAN": -1, "r²SCAN": 1}, "growth_of_its_distance_from_the_conduction_band_meV_per_GPa": {"HSE06": 44, "DD-r²SCAN": 45, "r²SCAN": 41}}, {"transition": "(-1/-2)", "above_the_valence_band_eV": {"HSE06": 2.05, "DD-r²SCAN": 2.61, "r²SCAN": 1.55}, "growth_of_its_distance_from_the_valence_band_meV_per_GPa": {"HSE06": -1, "DD-r²SCAN": -1, "r²SCAN": 0}, "growth_of_its_distance_from_the_conduction_band_meV_per_GPa": {"HSE06": 45, "DD-r²SCAN": 45, "r²SCAN": 42}}], "agreement_of_the_methods": "Each of the defect's volumes and slopes has 3 methods. Of the 17 that aren't close to zero, they agree on every sign, and their range is a median 6% of the largest size.", "series_in_HSE06": {"hydrostatic_pressure": {"volume_change_%": [-1.5, 0.0, 1.5], "pressure_GPa": [3.27, 0.0, -3.08], "band_gap_eV": [5.761, 5.623, 5.485], "charge_0": {"change_in_formation_energy_meV": [-125, 0, 110], "mean_distance_from_B_to_its_4_nearest_N_Å": [1.631, 1.639, 1.647], "mean_distance_from_Li_to_its_2_nearest_N_Å": [1.884, 1.894, 1.904]}, "charge_-1": {"change_in_formation_energy_meV": [-127, 0, 113], "mean_distance_from_Li_to_its_3_nearest_N_Å": [1.934, 1.949, 1.963], "mean_distance_from_B_to_its_4_nearest_N_Å": [1.632, 1.64, 1.648]}, "charge_-2": {"change_in_formation_energy_meV": [-133, 0, 116], "mean_distance_from_Li_to_its_4_nearest_N_Å": [2.031, 2.05, 2.069], "mean_distance_from_B_to_its_4_nearest_N_Å": [1.655, 1.664, 1.674]}, "(0/-1)_above_the_valence_band_eV": [1.157, 1.158, 1.16], "(-1/-2)_above_the_valence_band_eV": [2.045, 2.051, 2.054]}, "biaxial_strain_on_(0 0 1)": {"strain_%": [-2.0, -1.0, 0.0, 1.0, 2.0], "stress_GPa": [-10.51, -5.05, 0.0, 4.65, 8.92], "volume_change_per_unit_strain": 1.42, "band_gap_eV": [6.014, 5.84, 5.623, 5.405, 5.189], "rise_of_the_valence_top_beyond_its_mean_slope_meV": [28, -2, 0, -4, -15], "charge_0": {"change_in_formation_energy_meV": [-192, -82, 0, 57, 90], "mean_distance_from_B_to_its_4_nearest_N_Å": [1.625, 1.632, 1.639, 1.646, 1.653], "mean_distance_from_Li_to_its_2_nearest_N_Å": [1.869, 1.881, 1.894, 1.908, 1.922]}, "charge_-1": {"change_in_formation_energy_meV": [-78, -8, 0, -14, -48], "mean_distance_from_Li_to_its_3_nearest_N_Å": [1.924, 1.936, 1.949, 1.962, 1.976], "mean_distance_from_B_to_its_4_nearest_N_Å": [1.626, 1.633, 1.64, 1.647, 1.654]}, "charge_-2": {"change_in_formation_energy_meV": [141, 117, 0, -133, -278], "mean_distance_from_Li_to_its_4_nearest_N_Å": [2.008, 2.029, 2.05, 2.072, 2.094], "mean_distance_from_B_to_its_4_nearest_N_Å": [1.649, 1.656, 1.664, 1.673, 1.683]}, "(0/-1)_above_the_valence_band_eV": [1.272, 1.233, 1.158, 1.087, 1.02], "(-1/-2)_above_the_valence_band_eV": [2.269, 2.175, 2.051, 1.932, 1.82]}, "uniaxial_stress_along_[1 0 0]_unless_another_is_named": {"strain_%": [-1.0, 0.0, 1.0], "stress_GPa": [-3.53, 0.0, 3.35], "volume_change_per_unit_strain": 0.51, "band_gap_eV": [5.698, 5.623, 5.544], "charge_0": {"direction": ["[1 1 0]", null, "[1 0 0]"], "change_in_formation_energy_meV": [-51, 0, 2], "mean_distance_from_B_to_its_4_nearest_N_Å": [1.636, 1.639, 1.641], "mean_distance_from_Li_to_its_2_nearest_N_Å": [1.891, 1.894, 1.897]}, "charge_-1": {"direction": ["[0 1 0]", null, "[1 0 0]"], "change_in_formation_energy_meV": [-20, 0, -28], "mean_distance_from_Li_to_its_3_nearest_N_Å": [1.945, 1.949, 1.951], "mean_distance_from_B_to_its_4_nearest_N_Å": [1.637, 1.64, 1.642]}, "charge_-2": {"direction": ["[1 1 0]", null, "[1 0 0]"], "change_in_formation_energy_meV": [23, 0, -73], "mean_distance_from_Li_to_its_4_nearest_N_Å": [2.043, 2.05, 2.059], "mean_distance_from_B_to_its_4_nearest_N_Å": [1.662, 1.664, 1.666]}, "(0/-1)_above_the_valence_band_eV": [1.189, 1.158, 1.127], "(-1/-2)_above_the_valence_band_eV": [2.094, 2.051, 2.006]}}, "run_times": ["HSE06 relaxation and search for lower states of the perfect supercell, in the DFT code (300 atoms): 30 s on one H100.", "HSE06 relaxation and search for lower states, in the DFT code, 3 runs (300 atoms): 29 to 36 s each on one H200.", "HSE06 relaxations and searches for lower states under strain of the perfect supercell, in the DFT code, 5 runs (300 atoms): 50 to 97 s each on one H200.", "HSE06 relaxations and searches for lower states under strain, in the DFT code, 3 runs (300 atoms): 178 to 190 s each on one H200.", "DD-r²SCAN relaxation and search for lower states of the perfect supercell, in the DFT code (300 atoms): 43 s on one H200.", "DD-r²SCAN relaxation and search for lower states, in the DFT code, 3 runs (300 atoms): 39 to 54 s each on one H200.", "r²SCAN relaxation and search for lower states of the perfect supercell, in the DFT code (300 atoms): 66 s on 16 vCPUs (AMD EPYC).", "r²SCAN relaxation and search for lower states, in the DFT code, 3 runs (300 atoms): 140 to 201 s each on 16 vCPUs (AMD EPYC, Intel Xeon)."]}